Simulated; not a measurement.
{"formula": "Ag2B2Se3S", "space_group": "C2", "property": "orbital make-up of the electronic states", "method": {"name": "r²SCAN, with Löwdin's projections of the states", "program": "our DFT code", "known_error": "In our tests on 61 crystals, our DFT code and VASP agreed within 0.05 eV on a centre and 1 point on a share nine times in ten, but another choice of orbitals often changes a share by 10 to 60% of itself, and typically moves a centre by 0.1 eV, or by 0.3 for an early metal's d and 0.7 for a metal's p."}, "notes": ["Our DFT code projects the states on free atoms' orbitals, made orthogonal by Löwdin's method, and our own script averages over energy, so counts and shares are approximate.", "A shell's centre is the mean energy of the middle 80% of its filled states, over all its element's atoms, and its marks are the means around their 10% and 90% points. Its count includes its share of the bonds, so a formally empty shell has one too.", "Energies are from the valence-band top, and states are counted down to −12 eV, or −17 for B 2p, Se 4p and S 3p. A shell may have gaps between its marks, so its centre is a mean and needn't be a level. Weight in a distant band can pull a mark far out, and the centre too.", "The shares of the highest filled and the lowest empty state are means over any states that are degenerate with them. Those within 0.3 eV can differ, since a flatter band nearby can outweigh that state.", "These states are calculated without spin–orbit coupling, which would split Se 4p.", "The remaining notes are on the crystal's structure and ground state.", "r²SCAN puts Cu's and Ag's filled d levels too high, so such a compound's gap is typically 0.6 to 1.1 eV too narrow, and can close."], "caution": "Some of these results are doubtful; see the notes after them.", "structure": {"cell": {"a": 10.327, "b": 5.816, "c": 5.63, "beta": 120.14}, "sites": [["Ag", "4c", 0.1112, 0, 0.8799], ["B", "4c", 0.1215, 0.4686, 0.3835], ["Se", "2a", 0, 0.6316, 0], ["Se", "4c", 0.2601, 0.2323, 0.3364], ["S", "2b", 0, 0.3084, 0.5]], "relaxed_in": "r²SCAN", "starting_structure": "a guess, made by putting other elements into a known structure and scaling its cell"}, "values": {"filled_shells": {"Ag 4d": {"electrons_per_atom": 9.9, "centre_eV": -3.41, "lower_mark_eV": -4.6, "upper_mark_eV": -1.7}, "B 2p": {"electrons_per_atom": 2.3, "centre_eV": null, "lower_mark_eV": null, "upper_mark_eV": -2.2}, "Se 4p": {"electrons_per_atom": 4.4, "centre_eV": -3.34, "lower_mark_eV": -6.9, "upper_mark_eV": -0.6}, "S 3p": {"electrons_per_atom": 4.4, "centre_eV": -4.17, "lower_mark_eV": -7.9, "upper_mark_eV": -0.9}}, "shares_within_0.3_eV_of_the_valence_band_top_percent": {"Se 4p": 56, "Ag 4d": 22, "S 3p": 15, "B 2p": 3, "the rest": 4}, "shares_within_0.3_eV_of_the_conduction_band_bottom_percent": {"B 2p": 34, "Se 4p": 8, "Ag 4d": 1, "S 3p": 1, "the rest": 57}, "shares_of_the_highest_filled_state_percent": {"Se 4p": 63, "S 3p": 17, "Ag 4d": 16, "B 2p": 1, "the rest": 2}, "shares_of_the_lowest_empty_state_percent": {"B 2p": 31, "Se 4p": 5, "Ag 4d": 1, "the rest": 63}}, "ground_state": {"method": "r²SCAN", "program": "our DFT code", "energy_above_hull_meV_per_atom": 64, "magnetic_order": "none"}, "notes_on_the_results": {"notes": ["Part of B 2p lies far down, among the s bands, which pull its lower mark down to −13.8 eV, and can pull its centre too, which comes out at −6.55 eV, so neither is given as a value.", "The rest of the states lies in shells that aren't named, such as most elements' outer s, or in no orbital, as between the atoms. At the conduction-band bottom it is so large that the named shells are a poor description. Most metals' empty p shells aren't projected on, so their neighbours' counts and shares take in part of that weight.", "The remaining notes are on the crystal's structure and ground state.", "The crystal's relaxation moved far from the starting structure."]}, "run_times": {"this_property": ["Our DFT code, r²SCAN single point with density of states (8 atoms, 180 k-points, 2,028-point k-mesh for the density of states): 45 s on 16 vCPUs (AMD EPYC)."]}}